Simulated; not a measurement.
{"material": "P-4m2 AlInP₂(112) [zincblende (110)] on F-43m BAs(110)", "family": "junctions of semiconductors and insulators", "design": {"substrate": "BAs", "film": "AlInP2", "fit": 1}, "method": "One abrupt interface between two stoichiometric slabs in vacuum, at 0 K, with the film strained to the substrate. Indices are on the axes of each space group's standard setting. Each crystal was relaxed beforehand in r²SCAN+rVV10 in VASP. The learned potential PET-MAD ranked its faces and endings, and with D3 chose the arrangement, and but for magnetic metals and some other magnets set the film's thinning and inner displacements and each slab's far face, which DFT holds as they are. r²SCAN+rVV10 in our DFT code (PAW, 480 eV, dipole correction) relaxed up to 6 Å on each side of the interface, and the same atoms of each slab alone, for up to three pairs of endings. The values are those of the pair with the highest work of separation less the cost of its two cuts, which is the potential's less what the bare slabs gain in DFT. Band edges are those of the unstrained bulk crystals in HSE06, plus any spin–orbit shift from r²SCAN in VASP, lined up by the atoms' potentials in each slab's middle, and followed to the interface along any field there.", "check_against_measurements": {"summary": "The valence offsets were compared with published measurements on 103 pairs, whatever face was measured, and the conduction offsets on 40, many of them derived from measured gaps. They were 0.91 and 0.93 eV off (root mean square). Half of the valence offsets were within 0.38 eV, but 19 missed by over 1 eV, and the worst by 3.9 eV. Sorted afterwards, those with a face that is said to be made neutral by a partly filled plane, or with a warning of a field, did no better than predicting no change, and those with a gap of over 6 eV were about 1.2 eV off. The work and the dipole are unchecked. About a fifth of the library was added after this comparison: most of its magnets, ordered alloys and semimetals, every crystal of over 24 atoms, and those with Pr, Nd or a noble gas.", "properties": {"valence offset": {"bar": "missed, with a mean error in a change of 0.92 eV, against a bar of 0.35 and 1.76 for predicting no change", "least_change_taken_as_resolved": "0.95 eV"}, "conduction offset": {"bar": "missed, with a mean error in a change of 0.70 eV, against a bar of 0.35 and 1.42 for predicting no change", "least_change_taken_as_resolved": "0.95 eV"}}}, "known_limit": "Our DFT code often warns that a k-mesh, which is shifted off Γ, lacks the crystal's symmetry. For 107 bulk crystals with that warning, the HSE06 gaps were within 0.1 eV of VASP's. Its effect on the slabs is untested.", "warnings": ["AlInP₂ is a small ordered cell, which stands for a crystal whose mixed atoms are usually disordered. Its gap and band edges may differ from a random one's by a few tenths of an eV.", "Nothing tests how far the two crystals would react in time, or whether this interface could be grown. Other faces, endings or oxygen contents can give very different values."], "substrate": {"formula": "BAs", "space_group": "F-43m", "lattice_lengths_A": [4.78, 4.78, 4.78], "face": "(110)", "cells_in_the_ending": 1, "outer_planes_before_relaxing": "BAs, BAs at 1.7 Å", "on_the_relaxed_bare_face": "each element's outermost atom lies at a depth of 0.0 Å for As and 0.5 Å for B", "hse06_gap_eV": 1.75, "r2scan_rvv10_gap_without_spin_orbit_coupling_eV": 1.34, "spin_orbit_coupling_included": true, "bare_ionisation_energy_eV": 5.45, "bare_electron_affinity_eV": 3.69}, "film": {"formula": "AlInP2", "space_group": "P-4m2", "lattice_lengths_A": [4.0, 4.0, 5.688], "face": "(112)", "cells_in_the_ending": 1, "outer_planes_before_relaxing": "AlInP₂, AlInP₂ at 2.1 Å", "on_the_relaxed_bare_face": "each element's outermost atom lies at a depth of 0.0 Å for P, 0.6 Å for In and 0.7 Å for Al", "note": "The lattice lengths are the unstrained crystal's, and the bare levels the strained film's.", "hse06_gap_eV": 2.19, "r2scan_rvv10_gap_without_spin_orbit_coupling_eV": 1.84, "spin_orbit_coupling_included": true, "bare_ionisation_energy_eV": 5.97, "bare_electron_affinity_eV": 3.79}, "fit": "1 cell of AlInP₂(112) on 3 of BAs(110), with [1-10] along [1-1-2], in 48.5 Å² and 120 atoms; the film is strained by +3.5% and +3.2% in the plane and −2.0% along its normal", "values": {"valence_offset_eV": -0.59, "conduction_offset_eV": -0.15, "work_of_separation_J_per_m2": 1.28, "shortest_distance_across_A": 1.98, "interface_dipole_eV": -0.06, "alignment": "staggered (type II), with the lower conduction edge in AlInP₂ and the higher valence edge in BAs"}, "standard_errors": {}, "definitions": {"valence_offset_eV": "The film's valence edge less the substrate's.", "conduction_offset_eV": "The film's conduction edge less the substrate's.", "work_of_separation_J_per_m2": "The energy to part the interface into two relaxed slabs, with the film still strained.", "shortest_distance_across_A": "The shortest distance between an atom of the substrate and one of the film.", "interface_dipole_eV": "How far joining raises the film's levels against the substrate's, from where a common vacuum level puts them."}, "search": ["the learned potential PET-MAD, with D3's dispersion, relaxed 32 placings, and has a work of separation of 1.31 J/m² for this one", "BAs ends, before relaxing and in one cell of its face, in BAs, BAs at 1.7 Å", "AlInP₂ ends, before relaxing and in one cell of its face, in AlInP₂, AlInP₂ at 2.1 Å", "AlInP₂'s indices are on its ordered cell's axes, and its (112) is the (110) face of its parent zincblende"], "other_endings": [], "bonding": "shortest distance across 1.98 Å (P–B, the film's atom first); contacts within 1.17 times their covalent radii and 0.7 Å of both atoms' shortest: P–B 2.1 per nm² at 1.98 Å, In–B 2.1 per nm² at 2.29 Å, Al–As 2.1 per nm² at 2.39 Å, P–As 2.1 per nm² at 2.43 Å", "structure": {"cell_A": [[3.38, 4.78, 0.0], [-6.761, 4.78, 0.0], [0.0, 0.0, 53.76]], "symbols": "B As B As B As B As B As B As B As B As B As B As B As B As B As B As B As B As B As B As B As B As B As B As B As B As B As B As B As B As B As B As B As B As B As B As B As B As B As B As B As B As B As B As P In Al P P In Al P P In Al P P In Al P P In Al P P In Al P P In Al P P In Al P P In Al P", "substrate_atoms": 84, "positions_from_the_learned_potential_A": [[-1.69, 6.9, 7.44], [-3.38, 5.9, 6.91], [-3.38, 9.56, 8.74], [-5.07, 3.61, 8.75], [-1.69, 7.16, 10.46], [-3.38, 5.97, 10.44], [-3.38, 4.78, 12.13], [-1.69, 8.37, 12.13], [-1.69, 7.17, 13.82], [-3.38, 5.98, 13.82], [-3.38, 4.78, 15.51], [-5.07, 3.59, 15.51], [-1.69, 7.17, 17.2], [-3.38, 5.98, 17.2], [-3.38, 9.56, 18.89], [-5.07, 3.59, 18.89], [-1.69, 7.17, 20.58], [-3.38, 5.98, 20.58], [-3.38, 4.78, 22.27], [-5.07, 3.59, 22.27], [-1.69, 7.17, 23.96], [-3.38, 5.98, 23.96], [-3.38, 4.78, 25.63], [-5.07, 3.59, 25.66], [-1.7, 7.11, 27.33], [-3.41, 6.0, 27.28], [-3.44, 4.84, 28.91], [-1.64, 8.3, 29.02], [-5.07, 6.9, 7.44], [-0.0, 1.12, 6.91], [-0.0, 4.78, 8.74], [1.69, 3.61, 8.75], [-5.07, 7.16, 10.46], [0.0, 1.19, 10.44], [0.0, 0.0, 12.13], [1.69, 3.59, 12.13], [1.69, 2.39, 13.82], [0.0, 1.2, 13.82], [0.0, 0.0, 15.51], [1.69, 3.59, 15.51], [-5.07, 7.17, 17.2], [0.0, 1.2, 17.2], [-0.0, 4.78, 18.89], [1.69, 3.59, 18.89], [1.69, 2.39, 20.58], [0.0, 1.2, 20.58], [0.0, 0.0, 22.27], [1.69, 3.59, 22.27], [-5.07, 7.17, 23.96], [-0.0, 1.2, 23.96], [3.37, 4.77, 25.68], [1.68, 3.58, 25.64], [1.66, 2.38, 27.31], [-0.0, 1.15, 27.41], [3.3, 4.69, 29.15], [1.66, 3.45, 29.1], [-1.69, 2.12, 7.44], [-0.0, 5.9, 6.91], [-3.38, 4.78, 8.74], [-1.69, 3.61, 8.75], [-1.69, 2.38, 10.46], [0.0, 5.97, 10.44], [0.0, 4.78, 12.13], [-1.69, 3.59, 12.13], [-1.69, 2.39, 13.82], [0.0, 5.98, 13.82], [0.0, 4.78, 15.51], [-1.69, 3.59, 15.51], [-1.69, 2.39, 17.2], [0.0, 5.98, 17.2], [-3.38, 4.78, 18.89], [-1.69, 3.59, 18.89], [-1.69, 2.39, 20.58], [0.0, 5.98, 20.58], [0.0, 4.78, 22.27], [-1.69, 3.59, 22.27], [-1.69, 2.39, 23.96], [-0.0, 5.98, 23.96], [0.01, 4.78, 25.62], [-1.68, 3.59, 25.64], [-1.66, 2.41, 27.34], [0.04, 6.02, 27.31], [0.06, 4.57, 28.66], [-1.71, 3.73, 28.97], [-3.76, 2.79, 46.85], [-4.97, 4.93, 46.22], [-1.53, 2.51, 46.16], [2.7, 5.17, 46.72], [-0.39, 4.02, 44.76], [-1.34, 6.41, 44.77], [2.04, 4.06, 44.73], [-3.92, 6.54, 44.59], [-0.4, 0.43, 42.81], [-1.37, 2.83, 42.68], [-4.71, 5.25, 42.69], [-3.96, 2.92, 42.65], [-3.77, 6.43, 40.83], [2.03, 4.05, 40.75], [-1.33, 6.46, 40.74], [-0.56, 4.15, 40.67], [-3.78, 2.85, 38.86], [-4.74, 5.25, 38.78], [-1.34, 2.88, 38.78], [-0.57, 0.57, 38.7], [-0.41, 4.05, 36.89], [-1.37, 6.45, 36.82], [2.03, 4.09, 36.81], [-3.96, 6.55, 36.74], [-0.45, 0.46, 34.92], [-1.32, 2.88, 34.84], [-4.79, 5.24, 34.89], [-3.91, 2.97, 34.76], [-3.81, 6.55, 33.16], [2.06, 4.15, 32.76], [-1.47, 6.41, 32.98], [-0.59, 4.16, 32.74], [-4.1, 2.91, 31.18], [-4.28, 5.76, 30.87], [-1.64, 2.71, 31.11], [-0.19, 0.79, 30.92]], "relaxed_positions_A": [[-1.69, 6.9, 7.44], [-3.38, 5.9, 6.91], [-3.38, 9.56, 8.74], [-5.07, 3.61, 8.75], [-1.69, 7.16, 10.46], [-3.38, 5.97, 10.44], [-3.38, 4.78, 12.13], [-1.69, 8.37, 12.13], [-1.69, 7.17, 13.82], [-3.38, 5.98, 13.82], [-3.38, 4.78, 15.51], [-5.07, 3.59, 15.51], [-1.69, 7.17, 17.2], [-3.38, 5.98, 17.2], [-3.38, 9.56, 18.89], [-5.07, 3.59, 18.89], [-1.69, 7.17, 20.58], [-3.38, 5.98, 20.58], [-3.38, 4.78, 22.27], [-5.07, 3.59, 22.27], [-1.69, 7.17, 23.96], [-3.38, 5.98, 23.96], [-3.38, 4.78, 25.64], [-5.07, 3.59, 25.66], [-1.7, 7.13, 27.33], [-3.41, 6.0, 27.29], [-3.44, 4.86, 28.93], [-1.64, 8.31, 29.02], [-5.07, 6.9, 7.44], [-0.0, 1.12, 6.91], [-0.0, 4.78, 8.74], [1.69, 3.61, 8.75], [-5.07, 7.16, 10.46], [0.0, 1.19, 10.44], [0.0, 0.0, 12.13], [1.69, 3.59, 12.13], [1.69, 2.39, 13.82], [0.0, 1.2, 13.82], [0.0, 0.0, 15.51], [1.69, 3.59, 15.51], [-5.07, 7.17, 17.2], [0.0, 1.2, 17.2], [0.0, 4.78, 18.89], [1.69, 3.59, 18.89], [1.69, 2.39, 20.58], [0.0, 1.2, 20.58], [0.0, 0.0, 22.27], [1.69, 3.59, 22.27], [-5.07, 7.17, 23.96], [0.0, 1.2, 23.96], [3.37, 4.78, 25.68], [1.68, 3.58, 25.65], [1.65, 2.38, 27.32], [-0.0, 1.16, 27.41], [3.3, 4.7, 29.15], [1.67, 3.45, 29.14], [-1.69, 2.12, 7.44], [-0.0, 5.9, 6.91], [-3.38, 4.78, 8.74], [-1.69, 3.61, 8.75], [-1.69, 2.38, 10.46], [0.0, 5.97, 10.44], [0.0, 4.78, 12.13], [-1.69, 3.59, 12.13], [-1.69, 2.39, 13.82], [0.0, 5.98, 13.82], [0.0, 4.78, 15.51], [-1.69, 3.59, 15.51], [-1.69, 2.39, 17.2], [0.0, 5.98, 17.2], [-3.38, 4.78, 18.89], [-1.69, 3.59, 18.89], [-1.69, 2.39, 20.58], [0.0, 5.98, 20.58], [0.0, 4.78, 22.27], [-1.69, 3.59, 22.27], [-1.69, 2.39, 23.96], [0.0, 5.98, 23.96], [0.01, 4.78, 25.63], [-1.68, 3.59, 25.65], [-1.66, 2.41, 27.34], [0.03, 6.02, 27.32], [0.07, 4.57, 28.67], [-1.71, 3.73, 28.98], [-3.75, 2.76, 46.87], [-4.96, 4.9, 46.24], [-1.52, 2.48, 46.18], [2.71, 5.14, 46.74], [-0.38, 3.99, 44.78], [-1.33, 6.38, 44.79], [2.05, 4.03, 44.75], [-3.91, 6.51, 44.61], [-0.39, 0.4, 42.83], [-1.36, 2.8, 42.7], [-4.7, 5.23, 42.71], [-3.95, 2.89, 42.67], [-3.76, 6.4, 40.85], [2.04, 4.02, 40.77], [-1.32, 6.43, 40.77], [-0.55, 4.12, 40.69], [-3.77, 2.82, 38.88], [-4.73, 5.22, 38.8], [-1.33, 2.86, 38.8], [-0.56, 0.54, 38.72], [-0.4, 4.02, 36.91], [-1.36, 6.42, 36.84], [2.04, 4.06, 36.83], [-3.95, 6.52, 36.76], [-0.45, 0.43, 34.92], [-1.32, 2.85, 34.87], [-4.8, 5.22, 34.9], [-3.9, 2.94, 34.78], [-3.8, 6.53, 33.2], [2.07, 4.13, 32.74], [-1.46, 6.39, 33.0], [-0.58, 4.13, 32.77], [-4.09, 2.84, 31.16], [-4.22, 5.72, 30.91], [-1.63, 2.69, 31.14], [-0.14, 0.8, 30.92]], "largest_force_eV_per_A": 0.015}, "run_times": ["structure search with the learned potential PET-MAD and D3 (120 atoms): 298 s on 16 vCPUs (AMD EPYC).", "r²SCAN+rVV10 potentials and edges of a bulk crystal in our DFT code, 2 runs (2 to 4 atoms): 4 to 5 s each on 16 vCPUs (AMD EPYC).", "HSE06 band edges of a bulk crystal in our DFT code, 2 runs (2 to 4 atoms): 7 to 8 s each on 16 vCPUs (AMD EPYC, Intel Xeon).", "r²SCAN+rVV10 relaxation of a slab in our DFT code, 3 runs (36 to 120 atoms): 45 to 316 s each on 16 vCPUs (AMD EPYC, Intel Xeon).", "r²SCAN+rVV10 single point of a slab in our DFT code, 3 runs (36 to 120 atoms): 30 to 203 s each on 16 vCPUs (Intel Xeon)."]}